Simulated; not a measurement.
{"series": "Wet etching by H₃O⁺ (hydrolysis), with 2 further water molecules: SiF₃ bound to N", "what_changes": "the group that leaves", "about": "These values are gathered from the members' own records, and the series may have further members that aren't given here. A pair of members is compared in the methods that have both. The methods disagree on it if two put it in opposite orders, each by more than any stated margin, and it's otherwise too close to tell if one is within that margin. Signs are counted likewise. A percentage is null where the mean size is within the margin. Agreement between methods doesn't show that they're right.", "quantities": [{"quantity": "the free-energy barrier at 25 °C, in kJ/mol, as the largest rise from the separate reactants, their complex or an intermediate", "methods_and_checks": ["Each cluster is a free molecule, whose name gives the bond that breaks after a dash, or as atoms 1 and 2 of its SMILES, and one step's rate isn't a film's etch rate. The functionals' values are def2-TZVPD single points by PySCF 2.15.1, in SMD water unless another continuum is named, on B3LYP-D4's structures, which a learned potential proposed, and with B3LYP-D4's vibrations. Any CCSD(T) is Psi4 1.11's DLPNO, with MP2's correction to the basis limit and ωB97M-V's solvation. The separate reactants are the cluster alone, and the etchant with its waters, each at 1 mol/L but for water, which is pure. Every method's barrier is along the path whose top is the lowest found by ωB97M-V, though it may start from a minimum beside that path, and every method's highest free energy is on that same path, which needn't be the lowest by the other methods. These calculations missed their check against measurements. ωB97M-V's barriers are 13 kJ/mol (17%) off on average for molecules in water, and order 49 of 53 clearly different pairs rightly, but its differences are about as far off as the measured ones are large. Against films' etch rates it's 27 kJ/mol (30%) off for Si, Ge and their compounds, and 44 (54%) too low for metals' oxides. It orders only 24 of 35 clear pairs of films rightly, and wrongly makes nitride faster than silica in dilute HF, and Ge slower than Si in H₂O₂.", "Water's own path also runs in such a bath, so a barrier above water's doesn't mean that this etchant slows the step."], "members": [{"member": "SiF₃–NHSiH₃", "note": "Associative.", "ωB97M-V": 53.5, "PBE0-D3(BJ)": 53.1, "r²SCAN-D4": 52.3, "LC-ωPBE-D3(BJ)": 56.6, "CCSD(T)": 55.6, "ωB97M-V in C-PCM": 62.5}, {"member": "SiF₃–N(SiH₃)₂", "note": "Associative.", "ωB97M-V": 74.1, "PBE0-D3(BJ)": 71.9, "r²SCAN-D4": 68.7, "LC-ωPBE-D3(BJ)": 70.6, "CCSD(T)": 83.0, "ωB97M-V in C-PCM": 82.4}], "agreement": {"margin": 4.0, "all methods": {"on_each_member's_sign": {"agree": 2, "disagree": 0}, "on_each_pair's_order": {"agree": 1, "disagree": 0}}, "PBE0-D3(BJ) against ωB97M-V": {"on_each_member's_sign": {"agree": 2, "disagree": 0}, "on_each_pair's_order": {"agree": 1, "disagree": 0}, "mean_difference": -1.3, "mean_absolute_difference_as_percent_of_the_mean_size": 2.0, "mean_absolute_difference_in_changes_between_members_as_percent_of_their_mean_size": 8.7}, "r²SCAN-D4 against ωB97M-V": {"on_each_member's_sign": {"agree": 2, "disagree": 0}, "on_each_pair's_order": {"agree": 1, "disagree": 0}, "mean_difference": -3.3, "mean_absolute_difference_as_percent_of_the_mean_size": 5.2, "mean_absolute_difference_in_changes_between_members_as_percent_of_their_mean_size": 20.4}, "LC-ωPBE-D3(BJ) against ωB97M-V": {"on_each_member's_sign": {"agree": 2, "disagree": 0}, "on_each_pair's_order": {"agree": 1, "disagree": 0}, "mean_difference": -0.2, "mean_absolute_difference_as_percent_of_the_mean_size": 5.2, "mean_absolute_difference_in_changes_between_members_as_percent_of_their_mean_size": 32.0}, "CCSD(T) against ωB97M-V": {"on_each_member's_sign": {"agree": 2, "disagree": 0}, "on_each_pair's_order": {"agree": 1, "disagree": 0}, "mean_difference": 5.5, "mean_absolute_difference_as_percent_of_the_mean_size": 8.6, "mean_absolute_difference_in_changes_between_members_as_percent_of_their_mean_size": 33.0}, "ωB97M-V in C-PCM against ωB97M-V": {"on_each_member's_sign": {"agree": 2, "disagree": 0}, "on_each_pair's_order": {"agree": 1, "disagree": 0}, "mean_difference": 8.65, "mean_absolute_difference_as_percent_of_the_mean_size": 13.6, "mean_absolute_difference_in_changes_between_members_as_percent_of_their_mean_size": 3.4}}}, {"quantity": "the path's highest free energy above the separate reactants at 25 °C, in kJ/mol", "methods_and_checks": ["Each cluster is a free molecule, whose name gives the bond that breaks after a dash, or as atoms 1 and 2 of its SMILES, and one step's rate isn't a film's etch rate. The functionals' values are def2-TZVPD single points by PySCF 2.15.1, in SMD water unless another continuum is named, on B3LYP-D4's structures, which a learned potential proposed, and with B3LYP-D4's vibrations. Any CCSD(T) is Psi4 1.11's DLPNO, with MP2's correction to the basis limit and ωB97M-V's solvation. The separate reactants are the cluster alone, and the etchant with its waters, each at 1 mol/L but for water, which is pure. Every method's barrier is along the path whose top is the lowest found by ωB97M-V, though it may start from a minimum beside that path, and every method's highest free energy is on that same path, which needn't be the lowest by the other methods. These calculations missed their check against measurements. ωB97M-V's barriers are 13 kJ/mol (17%) off on average for molecules in water, and order 49 of 53 clearly different pairs rightly, but its differences are about as far off as the measured ones are large. Against films' etch rates it's 27 kJ/mol (30%) off for Si, Ge and their compounds, and 44 (54%) too low for metals' oxides. It orders only 24 of 35 clear pairs of films rightly, and wrongly makes nitride faster than silica in dilute HF, and Ge slower than Si in H₂O₂.", "Water's own path also runs in such a bath, so a barrier above water's doesn't mean that this etchant slows the step."], "members": [{"member": "SiF₃–NHSiH₃", "ωB97M-V": 53.5, "PBE0-D3(BJ)": 53.1, "r²SCAN-D4": 52.3, "LC-ωPBE-D3(BJ)": 56.6, "CCSD(T)": 55.6, "ωB97M-V in C-PCM": 62.5}, {"member": "SiF₃–N(SiH₃)₂", "ωB97M-V": 74.1, "PBE0-D3(BJ)": 71.9, "r²SCAN-D4": 68.7, "LC-ωPBE-D3(BJ)": 70.6, "CCSD(T)": 83.0, "ωB97M-V in C-PCM": 82.4}], "agreement": {"margin": 4.0, "all methods": {"on_each_member's_sign": {"agree": 2, "disagree": 0}, "on_each_pair's_order": {"agree": 1, "disagree": 0}}, "PBE0-D3(BJ) against ωB97M-V": {"on_each_member's_sign": {"agree": 2, "disagree": 0}, "on_each_pair's_order": {"agree": 1, "disagree": 0}, "mean_difference": -1.3, "mean_absolute_difference_as_percent_of_the_mean_size": 2.0, "mean_absolute_difference_in_changes_between_members_as_percent_of_their_mean_size": 8.7}, "r²SCAN-D4 against ωB97M-V": {"on_each_member's_sign": {"agree": 2, "disagree": 0}, "on_each_pair's_order": {"agree": 1, "disagree": 0}, "mean_difference": -3.3, "mean_absolute_difference_as_percent_of_the_mean_size": 5.2, "mean_absolute_difference_in_changes_between_members_as_percent_of_their_mean_size": 20.4}, "LC-ωPBE-D3(BJ) against ωB97M-V": {"on_each_member's_sign": {"agree": 2, "disagree": 0}, "on_each_pair's_order": {"agree": 1, "disagree": 0}, "mean_difference": -0.2, "mean_absolute_difference_as_percent_of_the_mean_size": 5.2, "mean_absolute_difference_in_changes_between_members_as_percent_of_their_mean_size": 32.0}, "CCSD(T) against ωB97M-V": {"on_each_member's_sign": {"agree": 2, "disagree": 0}, "on_each_pair's_order": {"agree": 1, "disagree": 0}, "mean_difference": 5.5, "mean_absolute_difference_as_percent_of_the_mean_size": 8.6, "mean_absolute_difference_in_changes_between_members_as_percent_of_their_mean_size": 33.0}, "ωB97M-V in C-PCM against ωB97M-V": {"on_each_member's_sign": {"agree": 2, "disagree": 0}, "on_each_pair's_order": {"agree": 1, "disagree": 0}, "mean_difference": 8.65, "mean_absolute_difference_as_percent_of_the_mean_size": 13.6, "mean_absolute_difference_in_changes_between_members_as_percent_of_their_mean_size": 3.4}}}]}